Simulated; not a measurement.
{"material": "R-3m Ba₃P₂O₈(0001) on R-3c Al₂O₃(0001)", "family": "junctions of semiconductors and insulators", "design": {"substrate": "Al2O3", "film": "Ba3P2O8", "fit": 1}, "method": "One abrupt interface between two stoichiometric slabs in vacuum, at 0 K, with the film strained to the substrate. Indices are on the axes of each space group's standard setting. Each crystal was relaxed beforehand in r²SCAN+rVV10 in VASP. The learned potential PET-MAD ranked its faces and endings, and with D3 chose the arrangement, and but for magnetic metals and some other magnets set the film's thinning and inner displacements and each slab's far face, which DFT holds as they are. r²SCAN+rVV10 in our DFT code (PAW, 480 eV, dipole correction) relaxed up to 6 Å on each side of the interface, and the same atoms of each slab alone, for up to three pairs of endings. The values are those of the pair with the highest work of separation less the cost of its two cuts, which is the potential's less what the bare slabs gain in DFT. Band edges are those of the unstrained bulk crystals in HSE06, plus any spin–orbit shift from r²SCAN in VASP, lined up by the atoms' potentials in each slab's middle, and followed to the interface along any field there.", "check_against_measurements": {"summary": "The valence offsets were compared with published measurements on 103 pairs, whatever face was measured, and the conduction offsets on 40, many of them derived from measured gaps. They were 0.91 and 0.93 eV off (root mean square). Half of the valence offsets were within 0.38 eV, but 19 missed by over 1 eV, and the worst by 3.9 eV. Sorted afterwards, those with a face that is said to be made neutral by a partly filled plane, or with a warning of a field, did no better than predicting no change, and those with a gap of over 6 eV were about 1.2 eV off. The work and the dipole are unchecked. About a fifth of the library was added after this comparison: most of its magnets, ordered alloys and semimetals, every crystal of over 24 atoms, and those with Pr, Nd or a noble gas.", "properties": {"valence offset": {"bar": "missed, with a mean error in a change of 0.92 eV, against a bar of 0.35 and 1.76 for predicting no change", "least_change_taken_as_resolved": "0.95 eV"}, "conduction offset": {"bar": "missed, with a mean error in a change of 0.70 eV, against a bar of 0.35 and 1.42 for predicting no change", "least_change_taken_as_resolved": "0.95 eV"}}}, "known_limit": "Our DFT code often warns that a k-mesh, which is shifted off Γ, lacks the crystal's symmetry. For 107 bulk crystals with that warning, the HSE06 gaps were within 0.1 eV of VASP's. Its effect on the slabs is untested.", "warnings": ["Nothing tests how far the two crystals would react in time, or whether this interface could be grown. Other faces, endings or oxygen contents can give very different values."], "caution": "Some of these results are doubtful; see the notes after them.", "substrate": {"formula": "Al2O3", "space_group": "R-3c", "lattice_lengths_A": [4.749, 4.749, 12.952], "face": "(0001)", "cells_in_the_ending": 1, "outer_planes_before_relaxing": "Al, O₃ at 0.8 Å, Al at 1.7 Å, Al at 2.2 Å", "on_the_relaxed_bare_face": "each element's outermost atom lies at a depth of 0.0 Å for Al and 0.2 Å for O", "hse06_gap_eV": 8.2, "r2scan_rvv10_gap_without_spin_orbit_coupling_eV": 7.18, "spin_orbit_coupling_included": false, "bare_ionisation_energy_eV": 7.6, "bare_electron_affinity_eV": -0.6}, "film": {"formula": "Ba3P2O8", "space_group": "R-3m", "lattice_lengths_A": [5.575, 5.575, 20.902], "face": "(0001)", "cells_in_the_ending": 1, "outer_planes_before_relaxing": "Ba, O₃ at 0.5 Å, P at 1.1 Å, BaO₂ at 2.6 Å", "on_the_relaxed_bare_face": "each element's outermost atom lies at a depth of 0.0 Å for Ba, 0.4 Å for O and 1.0 Å for P", "note": "The lattice lengths are the unstrained crystal's, and the bare levels the strained film's.", "hse06_gap_eV": 7.06, "r2scan_rvv10_gap_without_spin_orbit_coupling_eV": 5.98, "spin_orbit_coupling_included": true, "bare_ionisation_energy_eV": 5.17, "bare_electron_affinity_eV": -1.89}, "fit": "3 cells of Ba₃P₂O₈(0001) on 4 of Al₂O₃(0001), with [10-10] along [1-210], in 78.1 Å² and 277 atoms; the film is strained by −1.6% and −1.6% in the plane and +1.5% along its normal", "values": {"valence_offset_eV": 0.14, "conduction_offset_eV": -1.0, "work_of_separation_J_per_m2": 1.59, "shortest_distance_across_A": 1.86, "interface_dipole_eV": -2.29, "alignment": "between types I and II, as the two valence edges are nearly level"}, "standard_errors": {}, "definitions": {"valence_offset_eV": "The film's valence edge less the substrate's.", "conduction_offset_eV": "The film's conduction edge less the substrate's.", "work_of_separation_J_per_m2": "The energy to part the interface into two relaxed slabs, with the film still strained.", "shortest_distance_across_A": "The shortest distance between an atom of the substrate and one of the film.", "interface_dipole_eV": "How far joining raises the film's levels against the substrate's, from where a common vacuum level puts them."}, "search": ["the learned potential PET-MAD, with D3's dispersion, relaxed 32 placings, and has a work of separation of 1.64 J/m² for this one", "Al₂O₃ ends, before relaxing and in one cell of its face, in Al, O₃ at 0.8 Å, Al at 1.7 Å, Al at 2.2 Å", "Ba₃P₂O₈ ends, before relaxing and in one cell of its face, in Ba, O₃ at 0.5 Å, P at 1.1 Å, BaO₂ at 2.6 Å"], "other_endings": [], "bonding": "shortest distance across 1.86 Å (O–Al, the film's atom first); contacts within 1.17 times their covalent radii and 0.7 Å of both atoms' shortest: O–Al 3.8 per nm² at 1.86 Å, Ba–O 11.5 per nm² at 2.77–2.82 Å, Ba–Al 2.6 per nm² at 3.01–3.33 Å", "structure": {"cell_A": [[9.498, 0.0, 0.0], [-4.749, 8.226, 0.0], [0.0, 0.0, 50.4]], "symbols": "Al O O O Al Al O O O Al Al O O O Al Al O O O Al Al O O O Al Al O O O Al Al O O O Al Al O O O Al Al O O O Al Al O O O Al Al O O O Al Al O O O Al Al O O O Al Al O O O Al Al O O O Al Al O O O Al Al O O O Al Al O O O Al Al O O O Al Al O O O Al Al O O O Al Al O O O Al Al O O O Al Al O O O Al Al O O O Al Al O O O Al Al O O O Al Al O O O Al Al O O O Al Al O O O Al Al O O O Al Al O O O Al Ba O O O P O Ba O P O O O Ba Ba O O O P O Ba O P O O O Ba Ba O O O P O Ba O P O O O Ba Ba O O O P O Ba O P O O O Ba Ba O O O P O Ba O P O O O Ba Ba O O O P O Ba O P O O O Ba Ba O O O P O Ba O P O O O Ba Ba O O O P O Ba O P O O O Ba Ba O O O P O Ba O P O O O Ba", "substrate_atoms": 160, "positions_from_the_learned_potential_A": [[0.0, 2.74, 6.72], [0.8, 1.27, 6.92], [0.87, 4.17, 6.92], [3.07, 2.78, 6.91], [2.37, 1.37, 7.8], [7.12, 4.11, 8.06], [1.64, 0.09, 9.06], [3.85, 1.37, 9.06], [1.63, 2.65, 9.06], [0.0, 2.74, 9.94], [2.37, 1.37, 10.39], [0.73, 4.0, 11.24], [-1.45, 2.74, 11.24], [0.73, 1.48, 11.24], [2.37, 4.11, 12.08], [0.0, 2.74, 12.56], [1.65, 2.85, 13.4], [-0.92, 4.11, 13.4], [4.02, 1.26, 13.4], [2.37, 1.37, 14.24], [0.0, 0.0, 14.72], [3.1, 2.63, 15.56], [0.92, 1.37, 15.56], [3.1, 0.11, 15.56], [-0.0, 2.74, 16.39], [2.37, 1.37, 16.88], [-0.73, 1.48, 17.72], [1.45, 2.74, 17.72], [-0.73, 4.0, 17.72], [2.37, 4.11, 18.56], [0.0, 2.76, 19.06], [0.73, 1.29, 19.9], [0.91, 4.14, 19.89], [3.08, 2.83, 19.89], [2.36, 1.41, 20.96], [-0.02, 0.04, 21.22], [1.6, 0.05, 21.99], [3.89, 1.33, 22.0], [1.65, 2.74, 22.1], [-0.01, 2.79, 22.62], [-2.37, 6.86, 6.72], [-1.57, 5.38, 6.92], [3.25, 0.06, 6.92], [0.7, 6.89, 6.91], [0.0, 5.48, 7.8], [4.75, 8.23, 8.06], [-0.74, 4.2, 9.06], [1.48, 5.48, 9.06], [-0.74, 6.76, 9.06], [-2.37, 6.85, 9.94], [-0.0, 5.48, 10.39], [-1.65, 8.11, 11.24], [-3.83, 6.85, 11.24], [-1.65, 5.6, 11.24], [-0.0, 8.23, 12.08], [-2.37, 6.85, 12.56], [-0.73, 6.97, 13.4], [-3.29, 8.23, 13.4], [1.65, 5.37, 13.4], [-0.0, 5.48, 14.24], [-2.37, 4.11, 14.72], [0.73, 6.74, 15.56], [-1.45, 5.48, 15.56], [0.73, 4.22, 15.56], [-2.37, 6.85, 16.39], [0.0, 5.48, 16.88], [-3.1, 5.6, 17.72], [-0.92, 6.85, 17.72], [-3.1, 8.11, 17.72], [0.03, 8.22, 18.59], [-2.38, 6.86, 18.86], [-1.67, 5.49, 19.93], [-1.54, 8.15, 19.93], [0.75, 6.95, 19.9], [0.05, 5.48, 20.97], [7.1, 4.08, 21.22], [-0.79, 4.19, 22.0], [1.55, 5.43, 22.1], [-0.76, 6.81, 21.99], [-2.37, 6.86, 21.28], [4.75, 2.74, 6.72], [5.55, 1.27, 6.92], [5.62, 4.17, 6.92], [7.82, 2.78, 6.91], [7.12, 1.37, 7.8], [2.37, 4.11, 8.06], [6.39, 0.09, 9.06], [8.6, 1.37, 9.06], [6.38, 2.65, 9.06], [4.75, 2.74, 9.94], [7.12, 1.37, 10.39], [5.48, 4.0, 11.24], [3.29, 2.74, 11.24], [5.48, 1.48, 11.24], [7.12, 4.11, 12.08], [4.75, 2.74, 12.56], [6.4, 2.85, 13.4], [3.83, 4.11, 13.4], [8.77, 1.26, 13.4], [7.12, 1.37, 14.24], [4.75, 0.0, 14.72], [7.85, 2.63, 15.56], [5.67, 1.37, 15.56], [7.85, 0.11, 15.56], [4.75, 2.74, 16.39], [7.12, 1.37, 16.88], [4.02, 1.48, 17.72], [6.2, 2.74, 17.72], [4.02, 4.0, 17.72], [7.1, 4.09, 18.59], [4.73, 2.74, 19.06], [5.48, 1.25, 19.89], [5.65, 4.1, 19.9], [7.83, 2.85, 19.89], [7.12, 1.37, 20.89], [0.04, 8.22, 21.22], [6.37, 0.08, 22.09], [8.62, 1.37, 22.09], [6.38, 2.67, 22.09], [4.71, 2.71, 22.62], [2.38, 6.86, 6.72], [3.18, 5.38, 6.92], [8.0, 0.06, 6.92], [5.45, 6.89, 6.91], [4.75, 5.48, 7.8], [0.0, 8.23, 8.06], [4.01, 4.2, 9.06], [6.23, 5.48, 9.06], [4.01, 6.76, 9.06], [2.37, 6.85, 9.94], [4.75, 5.48, 10.39], [3.1, 8.11, 11.24], [0.92, 6.85, 11.24], [3.1, 5.6, 11.24], [4.75, 8.23, 12.08], [2.37, 6.85, 12.56], [4.02, 6.97, 13.4], [1.45, 8.23, 13.4], [6.4, 5.37, 13.4], [4.75, 5.48, 14.24], [2.37, 4.11, 14.72], [5.48, 6.74, 15.56], [3.29, 5.48, 15.56], [5.48, 4.22, 15.56], [2.37, 6.85, 16.39], [4.75, 5.48, 16.88], [1.65, 5.6, 17.72], [3.83, 6.85, 17.72], [1.65, 8.11, 17.72], [-0.01, 0.03, 18.59], [2.39, 6.85, 19.06], [3.14, 5.37, 19.89], [8.05, 0.01, 19.89], [-3.91, 6.93, 19.93], [4.72, 5.45, 20.97], [2.37, 4.11, 21.13], [3.92, 4.17, 22.1], [6.28, 5.48, 21.99], [4.03, 6.82, 22.0], [2.42, 6.84, 22.62], [0.79, 6.86, 43.68], [3.23, 5.61, 43.22], [3.24, 8.11, 43.23], [5.4, 6.85, 43.22], [3.96, 6.86, 42.68], [3.95, 6.86, 41.14], [7.12, 1.37, 41.16], [0.79, 6.86, 41.1], [5.54, 4.12, 39.56], [1.53, 8.11, 39.03], [6.26, 2.85, 39.03], [-0.66, 1.39, 39.03], [3.96, 6.86, 38.48], [7.12, 1.38, 36.73], [0.05, 0.13, 36.18], [4.82, 5.38, 36.18], [2.24, 6.85, 36.18], [5.54, 4.12, 35.64], [0.79, 1.38, 34.11], [3.96, 6.86, 34.07], [7.12, 1.38, 34.03], [7.12, 1.38, 32.5], [7.86, 2.63, 31.96], [7.84, 0.11, 31.96], [5.67, 1.39, 31.96], [0.79, 1.37, 31.41], [3.96, 6.86, 29.66], [6.38, 0.12, 29.14], [6.41, 2.64, 29.14], [8.58, 1.36, 29.14], [7.12, 1.38, 28.61], [7.13, 1.38, 27.08], [0.76, 1.39, 26.97], [3.56, 6.88, 26.82], [3.94, 6.86, 25.34], [4.68, 8.13, 24.94], [4.68, 5.59, 24.97], [2.58, 6.85, 24.46], [7.12, 1.37, 24.44], [0.79, 1.38, 43.68], [3.23, 0.13, 43.22], [3.24, 2.63, 43.23], [5.4, 1.37, 43.22], [3.96, 1.38, 42.68], [3.95, 1.38, 41.14], [2.38, 4.12, 41.16], [0.79, 1.38, 41.1], [0.79, 6.86, 39.56], [1.53, 2.63, 39.03], [1.51, 5.6, 39.03], [4.09, 4.13, 39.03], [3.96, 1.37, 38.48], [2.37, 4.12, 36.73], [4.8, 2.87, 36.18], [0.07, 8.12, 36.18], [2.24, 1.36, 36.18], [0.79, 6.86, 35.64], [5.54, 4.12, 34.11], [3.96, 1.38, 34.07], [2.37, 4.12, 34.03], [2.37, 4.12, 32.5], [3.11, 5.37, 31.96], [3.09, 2.85, 31.96], [0.92, 4.13, 31.96], [5.54, 4.12, 31.41], [3.96, 1.38, 29.66], [1.65, 2.85, 29.14], [1.64, 5.37, 29.14], [3.83, 4.12, 29.14], [2.37, 4.12, 28.61], [2.37, 4.12, 27.08], [5.54, 4.09, 26.98], [4.17, 1.71, 26.82], [3.97, 1.39, 25.34], [4.64, 2.57, 24.46], [4.69, 0.12, 24.95], [2.49, 1.39, 24.98], [2.37, 4.12, 24.49], [5.54, 4.12, 43.68], [-1.52, 2.87, 43.22], [-1.51, 5.37, 43.23], [0.65, 4.11, 43.22], [-0.79, 4.12, 42.68], [-0.8, 4.12, 41.14], [-2.37, 6.86, 41.16], [5.54, 4.12, 41.1], [0.79, 1.38, 39.56], [6.27, 5.37, 39.03], [1.51, 0.11, 39.03], [-0.66, 6.87, 39.03], [-0.79, 4.12, 38.48], [-2.38, 6.86, 36.73], [0.05, 5.61, 36.18], [0.07, 2.64, 36.18], [6.99, 4.11, 36.18], [0.79, 1.38, 35.64], [0.79, 6.86, 34.11], [-0.79, 4.12, 34.07], [-2.38, 6.86, 34.03], [-2.38, 6.86, 32.5], [-1.64, 8.11, 31.96], [-1.66, 5.6, 31.96], [-3.83, 6.87, 31.96], [0.79, 6.86, 31.41], [-0.79, 4.12, 29.66], [-3.1, 5.6, 29.08], [-3.1, 8.12, 29.08], [-0.92, 6.86, 29.08], [-2.38, 6.86, 28.55], [-2.37, 6.86, 27.02], [0.82, 6.87, 26.97], [-0.61, 3.76, 26.82], [-0.79, 4.1, 25.34], [-0.05, 5.38, 24.97], [-0.1, 2.93, 24.46], [-2.25, 4.11, 24.94], [-2.38, 6.86, 24.3]], "relaxed_positions_A": [[0.0, 2.74, 6.72], [0.8, 1.27, 6.92], [0.87, 4.17, 6.92], [3.07, 2.78, 6.91], [2.37, 1.37, 7.8], [7.12, 4.11, 8.06], [1.64, 0.09, 9.06], [3.85, 1.37, 9.06], [1.63, 2.65, 9.06], [0.0, 2.74, 9.94], [2.37, 1.37, 10.39], [0.73, 4.0, 11.24], [-1.45, 2.74, 11.24], [0.73, 1.48, 11.24], [2.37, 4.11, 12.08], [0.0, 2.74, 12.56], [1.65, 2.85, 13.4], [-0.92, 4.11, 13.4], [4.02, 1.26, 13.4], [2.37, 1.37, 14.24], [0.0, 0.0, 14.72], [3.1, 2.63, 15.56], [0.92, 1.37, 15.56], [3.1, 0.11, 15.56], [0.0, 2.74, 16.39], [2.37, 1.37, 16.88], [-0.73, 1.48, 17.72], [1.45, 2.74, 17.72], [-0.73, 4.0, 17.72], [2.37, 4.11, 18.55], [0.0, 2.76, 19.06], [0.73, 1.28, 19.9], [0.91, 4.14, 19.89], [3.08, 2.83, 19.89], [2.36, 1.41, 20.97], [-0.02, 0.04, 21.22], [1.6, 0.05, 21.99], [3.89, 1.33, 22.01], [1.65, 2.74, 22.1], [-0.01, 2.78, 22.62], [-2.37, 6.86, 6.72], [-1.57, 5.38, 6.92], [3.25, 0.06, 6.92], [0.7, 6.89, 6.91], [0.0, 5.48, 7.8], [4.75, 8.23, 8.06], [-0.74, 4.2, 9.06], [1.48, 5.48, 9.06], [-0.74, 6.76, 9.06], [-2.37, 6.85, 9.94], [-0.0, 5.48, 10.39], [-1.65, 8.11, 11.24], [-3.83, 6.85, 11.24], [-1.65, 5.6, 11.24], [0.0, 8.23, 12.08], [-2.37, 6.85, 12.56], [-0.73, 6.97, 13.4], [-3.29, 8.23, 13.4], [1.65, 5.37, 13.4], [0.0, 5.48, 14.24], [-2.37, 4.11, 14.72], [0.73, 6.74, 15.56], [-1.45, 5.48, 15.56], [0.73, 4.22, 15.56], [-2.37, 6.85, 16.39], [0.0, 5.48, 16.88], [-3.1, 5.6, 17.72], [-0.92, 6.85, 17.72], [-3.1, 8.11, 17.72], [0.03, 8.22, 18.58], [-2.37, 6.85, 18.86], [-1.67, 5.49, 19.93], [-1.54, 8.15, 19.94], [0.75, 6.95, 19.9], [0.04, 5.48, 20.97], [7.1, 4.08, 21.22], [-0.79, 4.19, 22.01], [1.55, 5.43, 22.1], [-0.76, 6.81, 21.99], [-2.37, 6.85, 21.27], [4.75, 2.74, 6.72], [5.55, 1.27, 6.92], [5.62, 4.17, 6.92], [7.82, 2.78, 6.91], [7.12, 1.37, 7.8], [2.37, 4.11, 8.06], [6.39, 0.09, 9.06], [8.6, 1.37, 9.06], [6.38, 2.65, 9.06], [4.75, 2.74, 9.94], [7.12, 1.37, 10.39], [5.48, 4.0, 11.24], [3.29, 2.74, 11.24], [5.48, 1.48, 11.24], [7.12, 4.11, 12.08], [4.75, 2.74, 12.56], [6.4, 2.85, 13.4], [3.83, 4.11, 13.4], [8.77, 1.26, 13.4], [7.12, 1.37, 14.24], [4.75, 0.0, 14.72], [7.85, 2.63, 15.56], [5.67, 1.37, 15.56], [7.85, 0.11, 15.56], [4.75, 2.74, 16.39], [7.12, 1.37, 16.88], [4.02, 1.48, 17.72], [6.2, 2.74, 17.72], [4.02, 4.0, 17.72], [7.1, 4.09, 18.59], [4.73, 2.74, 19.06], [5.48, 1.25, 19.89], [5.65, 4.1, 19.9], [7.83, 2.85, 19.89], [7.12, 1.37, 20.88], [0.04, 8.22, 21.22], [6.37, 0.08, 22.09], [8.62, 1.37, 22.09], [6.38, 2.67, 22.09], [4.72, 2.71, 22.62], [2.38, 6.86, 6.72], [3.18, 5.38, 6.92], [8.0, 0.06, 6.92], [5.45, 6.89, 6.91], [4.75, 5.48, 7.8], [0.0, 8.23, 8.06], [4.01, 4.2, 9.06], [6.23, 5.48, 9.06], [4.01, 6.76, 9.06], [2.37, 6.85, 9.94], [4.75, 5.48, 10.39], [3.1, 8.11, 11.24], [0.92, 6.85, 11.24], [3.1, 5.6, 11.24], [4.75, 8.23, 12.08], [2.37, 6.85, 12.56], [4.02, 6.97, 13.4], [1.45, 8.23, 13.4], [6.4, 5.37, 13.4], [4.75, 5.48, 14.24], [2.37, 4.11, 14.72], [5.48, 6.74, 15.56], [3.29, 5.48, 15.56], [5.48, 4.22, 15.56], [2.37, 6.85, 16.39], [4.75, 5.48, 16.88], [1.65, 5.6, 17.72], [3.83, 6.85, 17.72], [1.65, 8.11, 17.72], [-0.01, 0.03, 18.59], [2.39, 6.84, 19.06], [3.14, 5.37, 19.89], [8.05, 0.01, 19.89], [-3.91, 6.93, 19.93], [4.72, 5.45, 20.97], [2.37, 4.11, 21.13], [3.92, 4.17, 22.1], [6.28, 5.48, 21.99], [4.02, 6.82, 22.01], [2.42, 6.84, 22.62], [0.79, 6.86, 43.66], [3.23, 5.61, 43.2], [3.24, 8.11, 43.21], [5.4, 6.85, 43.2], [3.96, 6.86, 42.66], [3.95, 6.86, 41.12], [7.13, 1.37, 41.14], [0.79, 6.86, 41.08], [5.54, 4.12, 39.54], [1.53, 8.11, 39.01], [6.26, 2.85, 39.01], [-0.66, 1.38, 39.01], [3.96, 6.86, 38.46], [7.12, 1.37, 36.71], [0.05, 0.12, 36.16], [4.82, 5.38, 36.16], [2.24, 6.85, 36.16], [5.54, 4.12, 35.62], [0.79, 1.38, 34.09], [3.96, 6.86, 34.05], [7.12, 1.37, 34.01], [7.12, 1.37, 32.48], [7.86, 2.62, 31.94], [7.84, 0.11, 31.94], [5.67, 1.38, 31.94], [0.79, 1.37, 31.39], [3.96, 6.86, 29.64], [6.39, 0.12, 29.13], [6.41, 2.64, 29.13], [8.58, 1.36, 29.13], [7.12, 1.37, 28.6], [7.12, 1.37, 27.07], [0.76, 1.4, 26.96], [3.57, 6.88, 26.84], [3.94, 6.86, 25.35], [4.68, 8.12, 24.95], [4.68, 5.58, 24.98], [2.58, 6.85, 24.47], [7.12, 1.37, 24.42], [0.79, 1.37, 43.66], [3.23, 0.13, 43.2], [3.24, 2.63, 43.21], [5.4, 1.37, 43.2], [3.96, 1.37, 42.66], [3.95, 1.38, 41.12], [2.38, 4.11, 41.14], [0.79, 1.38, 41.08], [0.79, 6.86, 39.54], [1.53, 2.62, 39.01], [1.51, 5.59, 39.01], [4.09, 4.13, 39.01], [3.96, 1.37, 38.46], [2.37, 4.12, 36.71], [4.8, 2.87, 36.16], [0.07, 8.12, 36.16], [2.24, 1.36, 36.16], [0.79, 6.86, 35.62], [5.54, 4.12, 34.09], [3.96, 1.37, 34.05], [2.37, 4.12, 34.01], [2.37, 4.12, 32.48], [3.11, 5.37, 31.94], [3.09, 2.85, 31.94], [0.92, 4.13, 31.94], [5.54, 4.11, 31.39], [3.96, 1.37, 29.64], [1.66, 2.85, 29.13], [1.64, 5.37, 29.13], [3.83, 4.12, 29.13], [2.37, 4.12, 28.6], [2.37, 4.12, 27.07], [5.54, 4.08, 26.96], [4.17, 1.7, 26.84], [3.97, 1.38, 25.35], [4.64, 2.56, 24.47], [4.69, 0.11, 24.95], [2.49, 1.38, 24.98], [2.37, 4.11, 24.46], [5.54, 4.11, 43.66], [-1.52, 2.87, 43.2], [-1.51, 5.37, 43.21], [0.65, 4.11, 43.2], [-0.79, 4.12, 42.66], [-0.8, 4.12, 41.12], [-2.37, 6.85, 41.14], [5.54, 4.12, 41.08], [0.79, 1.37, 39.54], [6.27, 5.37, 39.01], [1.51, 0.11, 39.01], [-0.66, 6.87, 39.01], [-0.79, 4.11, 38.46], [-2.37, 6.86, 36.71], [0.05, 5.61, 36.16], [0.07, 2.64, 36.16], [6.99, 4.1, 36.16], [0.79, 1.37, 35.62], [0.79, 6.86, 34.09], [-0.79, 4.11, 34.05], [-2.38, 6.86, 34.01], [-2.38, 6.86, 32.48], [-1.64, 8.11, 31.94], [-1.66, 5.59, 31.94], [-3.83, 6.87, 31.94], [0.79, 6.86, 31.39], [-0.79, 4.12, 29.64], [-3.1, 5.6, 29.08], [-3.1, 8.12, 29.08], [-0.92, 6.86, 29.08], [-2.38, 6.86, 28.54], [-2.37, 6.86, 27.02], [0.83, 6.87, 26.96], [-0.62, 3.77, 26.84], [-0.79, 4.1, 25.35], [-0.05, 5.38, 24.98], [-0.1, 2.93, 24.47], [-2.25, 4.11, 24.95], [-2.37, 6.86, 24.28]], "largest_force_eV_per_A": 0.014}, "notes_on_the_results": {"warnings": ["The joined cell has rearranged, moving an atom of Al in Al₂O₃ by 1.6 Å, and another search could end elsewhere."]}, "run_times": ["structure search with the learned potential PET-MAD and D3 (277 atoms): 728 s on 16 vCPUs (AMD EPYC).", "r²SCAN+rVV10 potentials and edges of a bulk crystal in our DFT code, 2 runs (10 to 13 atoms): 5 to 8 s each on 16 vCPUs (AMD EPYC).", "HSE06 band edges of a bulk crystal in our DFT code, 2 runs (10 to 13 atoms): 20 to 21 s each on 16 vCPUs (Intel Xeon).", "r²SCAN+rVV10 relaxation of a slab in our DFT code, 3 runs (117 to 277 atoms): 53 to 769 s each on 16 vCPUs (AMD EPYC, Intel Xeon).", "r²SCAN+rVV10 single point of a slab in our DFT code (277 atoms): 400 s on 60 vCPUs (AMD EPYC).", "r²SCAN+rVV10 single point of a slab in our DFT code, 2 runs (117 to 160 atoms): 109 to 119 s each on 16 vCPUs (AMD EPYC)."]}